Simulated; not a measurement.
{"material": "Pn-3m SiC₂N₄(110) on Pnma BaCu₂S₂(100)", "family": "junctions of semiconductors and insulators", "design": {"substrate": "BaCu2S2", "film": "SiC2N4", "fit": 1}, "method": "One abrupt interface between two stoichiometric slabs in vacuum, at 0 K, with the film strained to the substrate. Each crystal was relaxed beforehand in r²SCAN+rVV10 in VASP. The learned potential PET-MAD ranked its faces and endings, and with D3 chose the arrangement, and but for a ferromagnet set the film's thinning and inner displacements and each slab's far face, which DFT holds as they are. r²SCAN+rVV10 in our DFT code (PAW, 480 eV, dipole correction) relaxed up to 6 Å on each side of the interface, and the same atoms of each slab alone, for up to three pairs of endings. The values are those of the pair with the highest work of separation less what its two cuts cost in the potential. Band edges are those of the unstrained bulk crystals in HSE06, plus any spin–orbit shift from r²SCAN in VASP, lined up by the atoms' potentials in each slab's middle, and followed to the interface along any field there.", "check_against_measurements": {"summary": "The valence offsets were compared with published measurements on 103 pairs, whatever face was measured, and the conduction offsets on 40, many of them derived from measured gaps. They were 0.91 and 0.93 eV off (root mean square). Half of the valence offsets were within 0.38 eV, but 19 missed by over 1 eV, and the worst by 3.9 eV. Sorted afterwards, those with a face that is said to be made neutral by a partly filled plane, or with a warning of a field, did no better than predicting no change, and those with a gap of over 6 eV were about 1.2 eV off. The work and the dipole are unchecked. About a fifth of the library was added after this comparison: most of its magnets, ordered alloys and semimetals, every crystal of over 24 atoms, and those with Pr, Nd or a noble gas.", "properties": {"valence offset": {"bar": "missed, with a mean error in a change of 0.92 eV, against a bar of 0.35 and 1.76 for predicting no change", "least_change_taken_as_resolved": "0.95 eV"}, "conduction offset": {"bar": "missed, with a mean error in a change of 0.70 eV, against a bar of 0.35 and 1.42 for predicting no change", "least_change_taken_as_resolved": "0.95 eV"}}}, "warnings": ["Nothing tests whether the two crystals would react, or whether this interface could be grown. Other faces, endings or oxygen contents can give very different values."], "caution": "Some of these results are doubtful; see the notes after them.", "substrate": {"formula": "BaCu2S2", "space_group": "Pnma", "lattice_lengths_A": [9.189, 4.003, 10.32], "face": "(100)", "cells_in_the_ending": 1, "outer_planes_before_relaxing": "S, Ba₂ at 0.9 Å, S at 1.7 Å, Cu₂ at 2.5 Å", "hse06_gap_eV": 2.03, "spin_orbit_coupling_included": true, "bare_ionisation_energy_eV": 3.78, "bare_electron_affinity_eV": 1.75}, "film": {"formula": "SiC2N4", "space_group": "Pn-3m", "lattice_lengths_A": [6.639, 6.639, 6.639], "face": "(110)", "cells_in_the_ending": 1, "outer_planes_before_relaxing": "N, C at 1.0 Å, N at 2.0 Å", "hse06_gap_eV": 5.56, "spin_orbit_coupling_included": false, "bare_ionisation_energy_eV": 7.1, "bare_electron_affinity_eV": 1.54}, "fit": "2 cells of SiC₂N₄(110) on 3 of BaCu₂S₂(100), with [1-1-1] along [011], in 123.9 Å² and 262 atoms; the film is strained by +4.4% and −4.8% in the plane and −0.6% along its normal", "values": {"valence_offset_eV": -2.0, "conduction_offset_eV": 1.53, "work_of_separation_J_per_m2": 0.37, "shortest_distance_across_A": 2.07, "interface_dipole_eV": 1.32, "alignment": "straddling (type I), with the lower conduction edge in BaCu₂S₂ and the higher valence edge in BaCu₂S₂"}, "standard_errors": {"valence_offset_eV": 0.16, "conduction_offset_eV": 0.16}, "definitions": {"valence_offset_eV": "The film's valence edge less the substrate's.", "conduction_offset_eV": "The film's conduction edge less the substrate's.", "work_of_separation_J_per_m2": "The energy to part the interface into two relaxed slabs, with the film still strained.", "shortest_distance_across_A": "The shortest distance between an atom of the substrate and one of the film.", "interface_dipole_eV": "How far joining raises the film's levels against the substrate's, from where a common vacuum level puts them.", "standard_errors": "Rough allowances for tied endings, a field in a slab or charge in r²SCAN's bands. They aren't statistical, and leave out the method's own error."}, "search": ["the learned potential PET-MAD, with D3's dispersion, relaxed 48 placings of 3 pairs of endings, and has a work of separation of 0.69 J/m² for this one", "BaCu₂S₂ ends, before relaxing and in one cell of its face, in S, Ba₂ at 0.9 Å, S at 1.7 Å, Cu₂ at 2.5 Å", "SiC₂N₄ ends, before relaxing and in one cell of its face, in N, C at 1.0 Å, N at 2.0 Å"], "other_endings": ["in the same DFT with BaCu₂S₂ ending in Cu₂, S at 0.6 Å, S at 0.9 Å, Cu₂ at 1.4 Å, which ranks 0.06 J/m² behind: valence offset −1.56 eV, conduction offset +1.97 eV, dipole −0.10 eV and work of separation 0.31 J/m²", "in the same DFT with BaCu₂S₂ ending in Ba, S at 0.8 Å, Cu₂ at 1.6 Å, S at 2.0 Å, which ranks 0.31 J/m² behind: valence offset −2.90 eV, conduction offset +0.63 eV, dipole +0.82 eV and work of separation 0.07 J/m²"], "bonding": "shortest distance across 2.07 Å (Si–S, the film's atom first); contacts within 1.17 times their covalent radii and 0.7 Å of both atoms' shortest: Si–S 0.8 per nm² at 2.07 Å, N–Ba 8.1 per nm² at 2.60–3.31 Å, C–Ba 2.4 per nm² at 2.87–3.31 Å", "structure": {"cell_A": [[4.003, 10.32, 0.0], [-12.009, 0.0, 0.0], [0.0, 0.0, 56.0]], "symbols": "Cu Cu S S Cu Cu S Ba Ba S Cu Cu S S Cu Cu S Ba Ba S Cu Cu S S Cu Cu S Ba Ba S Cu Cu S S Cu Cu S Ba Ba S Cu Cu S S Cu Cu S Ba Ba S Cu Cu S S Cu Cu S Ba Ba S Cu Cu S S Cu Cu S Ba Ba S Cu Cu S S Cu Cu S Ba Ba S Cu Cu S S Cu Cu S Ba Ba S Cu Cu S S Cu Cu S Ba Ba S Cu Cu S S Cu Cu S Ba Ba S Cu Cu S S Cu Cu S Ba Ba S Cu Cu S S Cu Cu S Ba Ba S Cu Cu S S Cu Cu S Ba Ba S Cu Cu S S Cu Cu S Ba Ba S N C N Si Si C C N N N N N N C C N N Si Si C C N N N N N N C C N N Si Si C C N N N N N N C C N N Si Si C C N N N N N C N N C N Si Si C C N N N N N N C C N N Si Si C C N N N N N N C C N N Si Si C C N N N N N N C C N N Si Si C C N N N N N C N", "substrate_atoms": 150, "positions_from_the_learned_potential_A": [[-5.01, 0.57, 7.55], [-5.01, 6.44, 7.95], [-7.01, 1.63, 7.78], [-5.0, 8.59, 8.15], [-7.0, 3.75, 8.56], [-7.0, 9.75, 8.72], [-5.0, 4.68, 9.21], [-7.01, 6.99, 10.28], [-5.0, 1.76, 10.4], [-7.01, 9.88, 11.18], [-5.01, 4.66, 11.84], [-5.0, 9.13, 12.08], [-7.01, 3.43, 12.4], [-5.0, 6.89, 12.75], [-7.01, 1.16, 13.09], [-7.01, 5.61, 13.33], [-5.0, 0.42, 14.02], [-7.01, 8.49, 14.78], [-5.0, 3.33, 14.96], [-7.01, 5.58, 15.73], [-5.0, 0.45, 16.42], [-5.0, 6.32, 16.66], [-7.01, 1.73, 16.99], [-5.0, 8.59, 17.35], [-7.01, 4.0, 17.68], [-7.01, 9.87, 17.92], [-5.0, 4.74, 18.61], [-7.01, 6.99, 19.38], [-5.0, 1.83, 19.56], [-7.01, 9.9, 20.32], [-5.0, 4.71, 21.01], [-5.0, 9.16, 21.25], [-7.01, 3.43, 21.59], [-5.0, 6.89, 21.94], [-7.01, 1.16, 22.28], [-7.01, 5.61, 22.52], [-5.0, 0.42, 23.21], [-7.01, 8.49, 23.99], [-4.99, 3.33, 24.27], [-6.99, 5.58, 24.84], [-5.11, 0.38, 25.56], [-4.97, 6.23, 25.85], [-7.01, 1.62, 26.19], [-5.01, 8.51, 26.47], [-7.02, 3.76, 27.07], [-7.14, 9.96, 27.21], [-5.0, 4.61, 27.69], [-6.94, 7.0, 28.53], [-4.99, 1.53, 28.73], [-7.15, 9.9, 29.45], [-1.0, 0.57, 7.55], [-1.01, 6.44, 7.95], [-3.0, 1.63, 7.78], [-1.0, 8.59, 8.15], [-3.0, 3.75, 8.56], [-3.0, 9.75, 8.72], [-1.0, 4.68, 9.21], [-3.01, 6.99, 10.28], [-1.0, 1.76, 10.4], [-3.0, 9.88, 11.18], [-1.0, 4.66, 11.84], [-1.0, 9.13, 12.08], [-3.0, 3.43, 12.4], [-1.0, 6.89, 12.75], [-3.0, 1.16, 13.09], [-3.0, 5.61, 13.33], [-1.0, 0.42, 14.02], [-3.0, 8.49, 14.78], [-1.0, 3.33, 14.96], [-3.0, 5.58, 15.73], [-1.0, 0.45, 16.42], [-1.0, 6.32, 16.66], [-3.0, 1.73, 16.99], [-1.0, 8.59, 17.35], [-3.0, 4.0, 17.68], [-3.0, 9.87, 17.92], [-1.0, 4.74, 18.61], [-3.0, 6.99, 19.38], [-1.0, 1.83, 19.56], [-3.0, 9.9, 20.32], [-1.0, 4.71, 21.01], [-1.0, 9.16, 21.25], [-3.0, 3.43, 21.59], [-1.0, 6.89, 21.94], [-3.0, 1.16, 22.28], [-3.0, 5.61, 22.52], [-1.0, 0.42, 23.21], [-3.01, 8.49, 24.01], [-0.97, 3.35, 24.22], [-2.97, 5.57, 24.85], [-0.96, 0.5, 25.59], [-0.97, 6.29, 25.83], [-2.94, 1.66, 26.3], [-0.91, 8.53, 26.53], [-2.96, 3.86, 27.08], [-3.31, 9.88, 27.27], [-0.96, 4.73, 27.7], [-3.05, 6.94, 28.68], [-1.03, 1.81, 29.14], [-2.93, 9.84, 29.48], [-9.01, 0.57, 7.55], [-9.01, 6.44, 7.95], [-11.01, 1.63, 7.78], [3.0, 8.59, 8.15], [1.0, 3.75, 8.56], [1.0, 9.75, 8.72], [-9.01, 4.68, 9.21], [1.0, 6.99, 10.28], [-9.01, 1.76, 10.4], [1.0, 9.88, 11.18], [-9.01, 4.66, 11.84], [3.0, 9.13, 12.08], [1.0, 3.43, 12.4], [-9.01, 6.89, 12.75], [-11.01, 1.16, 13.09], [1.0, 5.61, 13.33], [-9.01, 0.42, 14.02], [1.0, 8.49, 14.78], [-9.01, 3.33, 14.96], [1.0, 5.58, 15.73], [-9.01, 0.45, 16.42], [-9.01, 6.32, 16.66], [-11.01, 1.73, 16.99], [3.0, 8.59, 17.35], [1.0, 4.0, 17.68], [1.0, 9.87, 17.92], [-9.01, 4.74, 18.61], [1.0, 6.99, 19.38], [-9.01, 1.83, 19.56], [1.0, 9.9, 20.32], [-9.01, 4.71, 21.01], [3.0, 9.16, 21.25], [1.0, 3.43, 21.59], [-9.01, 6.89, 21.94], [-11.01, 1.16, 22.28], [1.0, 5.61, 22.52], [-9.01, 0.42, 23.21], [1.0, 8.45, 23.84], [-8.99, 3.34, 24.23], [1.02, 5.58, 24.83], [-9.09, 0.44, 25.61], [-8.99, 6.27, 25.82], [-11.0, 1.7, 26.18], [2.98, 8.53, 26.5], [1.03, 3.8, 27.07], [1.02, 9.73, 26.61], [-8.98, 4.73, 27.7], [1.02, 6.94, 28.49], [-9.08, 1.67, 29.08], [0.98, 9.83, 30.09], [-7.15, 6.9, 48.45], [-7.73, 6.95, 47.43], [-8.34, 6.97, 46.33], [-9.03, 7.52, 44.99], [-10.34, 1.78, 44.32], [-4.28, 5.09, 44.57], [-7.83, 1.66, 44.94], [-3.78, 6.22, 44.39], [-4.86, 4.07, 44.7], [-8.97, 1.14, 44.99], [-6.74, 2.1, 44.92], [-10.23, 3.31, 43.72], [-8.48, 6.8, 43.54], [1.01, 3.98, 43.02], [-7.43, 6.69, 42.96], [0.32, 4.69, 42.37], [-6.38, 6.59, 42.37], [-0.15, 5.56, 41.0], [-5.93, 5.69, 41.0], [-7.05, 3.04, 41.01], [-3.04, 5.63, 40.98], [-6.79, 4.22, 41.01], [-7.3, 1.87, 41.0], [-4.24, 5.43, 40.98], [-1.84, 5.82, 40.98], [-6.38, 6.56, 39.61], [0.32, 4.7, 39.62], [-7.03, 6.91, 38.65], [0.97, 4.35, 38.66], [-7.69, 7.27, 37.7], [-10.38, 4.01, 37.7], [-8.16, 8.14, 36.33], [-9.93, 3.11, 36.33], [-3.05, 5.62, 36.34], [-7.05, 3.05, 36.31], [-2.79, 6.8, 36.35], [-3.3, 4.45, 36.33], [-8.24, 2.85, 36.31], [-5.85, 3.24, 36.31], [-10.34, 3.98, 34.92], [-7.74, 7.26, 34.92], [0.58, 4.25, 34.45], [-7.57, 6.51, 34.02], [-0.5, 4.52, 33.99], [-7.43, 5.77, 33.03], [-1.28, 5.08, 32.59], [-6.79, 4.29, 32.81], [-8.27, 1.98, 32.28], [-4.08, 4.46, 32.65], [-7.83, 3.13, 32.34], [-8.76, 0.92, 32.06], [-5.22, 3.98, 32.48], [-2.98, 4.87, 32.76], [-0.86, 4.22, 31.2], [0.3, 3.83, 30.86], [-5.07, 6.88, 30.43], [-3.15, 1.74, 48.45], [-3.72, 1.79, 47.43], [-4.34, 1.81, 46.33], [-5.03, 2.36, 44.99], [-2.33, 6.94, 44.32], [3.73, 10.25, 44.57], [0.17, 6.82, 44.94], [0.22, 1.06, 44.39], [3.14, 9.23, 44.7], [-0.97, 6.3, 44.99], [1.26, 7.26, 44.92], [-2.22, 8.47, 43.72], [-4.48, 1.64, 43.54], [-2.99, 9.14, 43.02], [-3.42, 1.53, 42.96], [-3.68, 9.85, 42.37], [-2.37, 1.43, 42.37], [-8.16, 0.4, 41.0], [-1.93, 0.53, 41.0], [0.96, 8.2, 41.01], [-11.05, 0.47, 40.98], [1.21, 9.38, 41.01], [0.7, 7.03, 41.0], [-0.24, 0.27, 40.98], [-9.85, 0.66, 40.98], [-2.38, 1.4, 39.61], [-3.68, 9.86, 39.62], [-3.03, 1.75, 38.65], [-3.03, 9.51, 38.66], [-3.68, 2.11, 37.7], [-2.37, 9.17, 37.7], [-4.15, 2.98, 36.33], [-1.93, 8.27, 36.33], [-11.05, 0.46, 36.34], [0.96, 8.21, 36.31], [-10.8, 1.64, 36.35], [-7.3, 9.61, 36.33], [-0.24, 8.01, 36.31], [2.16, 8.4, 36.31], [-2.38, 9.2, 34.96], [-3.78, 2.13, 34.9], [-3.51, 9.59, 34.75], [-3.43, 1.62, 33.87], [-4.62, 10.03, 34.52], [-3.07, 1.16, 32.77], [-5.42, 9.89, 32.98], [1.19, 9.89, 32.18], [-0.4, 7.75, 32.7], [-8.12, 9.88, 32.85], [0.17, 8.77, 32.96], [-1.04, 6.75, 32.41], [2.81, 9.44, 32.56], [-11.05, 0.0, 33.18], [-5.19, 8.4, 32.32], [-5.12, 7.66, 31.33], [-10.7, 3.35, 30.44]], "relaxed_positions_A": [[-5.01, 0.57, 7.55], [-5.01, 6.44, 7.95], [-7.01, 1.63, 7.78], [-5.0, 8.59, 8.15], [-7.0, 3.75, 8.56], [-7.0, 9.75, 8.72], [-5.0, 4.68, 9.21], [-7.01, 6.99, 10.28], [-5.0, 1.76, 10.4], [-7.01, 9.88, 11.18], [-5.01, 4.66, 11.84], [-5.0, 9.13, 12.08], [-7.01, 3.43, 12.4], [-5.0, 6.89, 12.75], [-7.01, 1.16, 13.09], [-7.01, 5.61, 13.33], [-5.0, 0.42, 14.02], [-7.01, 8.49, 14.78], [-5.0, 3.33, 14.96], [-7.01, 5.58, 15.73], [-5.0, 0.45, 16.42], [-5.0, 6.32, 16.66], [-7.01, 1.73, 16.99], [-5.0, 8.59, 17.35], [-7.01, 4.0, 17.68], [-7.01, 9.87, 17.92], [-5.0, 4.74, 18.61], [-7.01, 6.99, 19.38], [-5.0, 1.83, 19.56], [-7.01, 9.9, 20.32], [-5.0, 4.71, 21.01], [-5.0, 9.16, 21.25], [-7.01, 3.43, 21.59], [-5.0, 6.89, 21.94], [-7.01, 1.16, 22.28], [-7.01, 5.61, 22.52], [-5.0, 0.42, 23.21], [-7.0, 8.48, 24.01], [-5.0, 3.35, 24.24], [-7.01, 5.57, 24.84], [-4.92, 0.49, 25.59], [-5.02, 6.23, 25.91], [-7.01, 1.57, 26.17], [-5.09, 8.48, 26.54], [-6.98, 3.66, 27.12], [-7.05, 9.73, 27.18], [-5.0, 4.59, 27.73], [-6.95, 6.86, 28.69], [-5.08, 2.14, 29.93], [-7.16, 9.78, 29.46], [-1.0, 0.57, 7.55], [-1.01, 6.44, 7.95], [-3.0, 1.63, 7.78], [-1.0, 8.59, 8.15], [-3.0, 3.75, 8.56], [-3.0, 9.75, 8.72], [-1.0, 4.68, 9.21], [-3.01, 6.99, 10.28], [-1.0, 1.76, 10.4], [-3.0, 9.88, 11.18], [-1.0, 4.66, 11.84], [-1.0, 9.13, 12.08], [-3.0, 3.43, 12.4], [-1.0, 6.89, 12.75], [-3.0, 1.16, 13.09], [-3.0, 5.61, 13.33], [-1.0, 0.42, 14.02], [-3.0, 8.49, 14.78], [-1.0, 3.33, 14.96], [-3.0, 5.58, 15.73], [-1.0, 0.45, 16.42], [-1.0, 6.32, 16.66], [-3.0, 1.73, 16.99], [-1.0, 8.59, 17.35], [-3.0, 4.0, 17.68], [-3.0, 9.87, 17.92], [-1.0, 4.74, 18.61], [-3.0, 6.99, 19.38], [-1.0, 1.83, 19.56], [-3.0, 9.9, 20.32], [-1.0, 4.71, 21.01], [-1.0, 9.16, 21.25], [-3.0, 3.43, 21.59], [-1.0, 6.89, 21.94], [-3.0, 1.16, 22.28], [-3.0, 5.61, 22.52], [-1.0, 0.42, 23.21], [-3.01, 8.52, 24.1], [-1.0, 3.34, 24.24], [-3.0, 5.6, 24.86], [-0.96, 0.42, 25.63], [-0.99, 6.26, 25.88], [-2.96, 1.63, 26.28], [-0.91, 8.51, 26.58], [-3.01, 3.76, 27.15], [-2.34, 10.17, 27.5], [-1.0, 4.69, 27.67], [-2.99, 7.08, 28.69], [-0.95, 1.7, 28.87], [-2.72, 9.98, 29.65], [-9.01, 0.57, 7.55], [-9.01, 6.44, 7.95], [-11.01, 1.63, 7.78], [3.0, 8.59, 8.15], [1.0, 3.75, 8.56], [1.0, 9.75, 8.72], [-9.01, 4.68, 9.21], [1.0, 6.99, 10.28], [-9.01, 1.76, 10.4], [1.0, 9.88, 11.18], [-9.01, 4.66, 11.84], [3.0, 9.13, 12.08], [1.0, 3.43, 12.4], [-9.01, 6.89, 12.75], [-11.01, 1.16, 13.09], [1.0, 5.61, 13.33], [-9.01, 0.42, 14.02], [1.0, 8.49, 14.78], [-9.01, 3.33, 14.96], [1.0, 5.58, 15.73], [-9.01, 0.45, 16.42], [-9.01, 6.32, 16.66], [-11.01, 1.73, 16.99], [3.0, 8.59, 17.35], [1.0, 4.0, 17.68], [1.0, 9.87, 17.92], [-9.01, 4.74, 18.61], [1.0, 6.99, 19.38], [-9.01, 1.83, 19.56], [1.0, 9.9, 20.32], [-9.01, 4.71, 21.01], [3.0, 9.16, 21.25], [1.0, 3.43, 21.59], [-9.01, 6.89, 21.94], [-11.01, 1.16, 22.28], [1.0, 5.61, 22.52], [-9.01, 0.42, 23.21], [1.01, 8.46, 23.91], [-9.0, 3.31, 24.25], [1.0, 5.59, 24.85], [-9.01, 0.38, 25.69], [-9.0, 6.24, 25.89], [-11.01, 1.61, 26.19], [2.96, 8.49, 26.55], [1.01, 3.75, 27.07], [1.03, 9.72, 26.86], [-8.98, 4.63, 27.67], [1.0, 6.77, 28.61], [-9.03, 1.5, 28.92], [0.96, 9.92, 29.73], [-7.41, 6.63, 48.16], [-7.99, 6.69, 47.13], [-8.61, 6.71, 46.03], [-9.29, 7.26, 44.69], [-10.6, 1.51, 44.03], [-4.54, 4.82, 44.27], [-8.09, 1.4, 44.65], [-4.04, 5.95, 44.09], [-5.12, 3.81, 44.41], [-9.24, 0.88, 44.7], [-7.0, 1.83, 44.62], [-10.49, 3.05, 43.42], [-8.74, 6.54, 43.25], [0.75, 3.72, 42.73], [-7.69, 6.42, 42.67], [0.06, 4.43, 42.08], [-6.64, 6.32, 42.07], [-0.41, 5.29, 40.7], [-6.19, 5.43, 40.7], [-7.31, 2.78, 40.71], [-3.3, 5.36, 40.69], [-7.06, 3.96, 40.72], [-7.56, 1.6, 40.7], [-4.5, 5.17, 40.69], [-2.11, 5.56, 40.69], [-6.64, 6.29, 39.31], [0.06, 4.44, 39.32], [-7.29, 6.64, 38.36], [0.71, 4.09, 38.36], [-7.95, 7.01, 37.41], [-10.64, 3.74, 37.41], [-8.42, 7.88, 36.03], [-10.19, 2.85, 36.03], [-3.31, 5.36, 36.05], [-7.31, 2.78, 36.02], [-3.05, 6.54, 36.05], [-3.56, 4.18, 36.04], [-8.5, 2.59, 36.02], [-6.11, 2.98, 36.02], [-10.62, 3.77, 34.68], [-8.01, 7.02, 34.65], [0.48, 4.38, 34.15], [-7.72, 6.27, 33.74], [-0.38, 5.04, 33.62], [-7.44, 5.53, 32.82], [-1.29, 5.04, 32.17], [-6.63, 3.94, 32.9], [-8.21, 2.01, 31.81], [-4.02, 4.66, 32.23], [-7.4, 2.91, 31.6], [-9.04, 1.13, 31.87], [-5.11, 4.2, 31.96], [-2.93, 5.1, 32.53], [-0.95, 3.69, 31.21], [0.23, 3.51, 30.76], [-4.95, 6.97, 30.41], [-3.41, 1.47, 48.16], [-3.99, 1.53, 47.13], [-4.6, 1.55, 46.03], [-5.29, 2.1, 44.69], [-2.59, 6.67, 44.03], [3.46, 9.98, 44.27], [-0.09, 6.56, 44.65], [-0.04, 0.79, 44.09], [2.88, 8.97, 44.41], [-1.23, 6.04, 44.7], [1.0, 6.99, 44.62], [-2.48, 8.21, 43.42], [-4.74, 1.38, 43.25], [-3.25, 8.88, 42.73], [-3.69, 1.26, 42.67], [-3.94, 9.59, 42.08], [-2.63, 1.16, 42.07], [-8.42, 0.13, 40.7], [-2.19, 0.27, 40.7], [0.7, 7.94, 40.71], [-11.31, 0.2, 40.69], [0.95, 9.12, 40.72], [0.44, 6.76, 40.7], [-0.5, 0.01, 40.69], [-10.11, 0.4, 40.69], [-2.64, 1.13, 39.31], [-3.94, 9.6, 39.32], [-3.29, 1.48, 38.36], [-3.29, 9.25, 38.36], [-3.94, 1.85, 37.41], [-2.63, 8.9, 37.41], [-4.41, 2.71, 36.03], [-2.19, 8.01, 36.03], [-11.31, 0.2, 36.05], [0.7, 7.94, 36.02], [-11.06, 1.38, 36.05], [-7.56, 9.34, 36.04], [-0.5, 7.75, 36.02], [1.9, 8.14, 36.02], [-2.63, 8.97, 34.72], [-3.97, 1.84, 34.65], [-3.67, 9.57, 34.49], [-3.91, 1.4, 33.55], [-4.67, 10.21, 34.26], [-3.83, 0.97, 32.4], [-5.56, 10.09, 32.78], [1.0, 9.88, 31.8], [-0.38, 7.52, 31.85], [-8.34, 10.07, 32.76], [0.12, 8.5, 32.33], [-0.86, 6.51, 31.33], [2.5, 9.81, 32.58], [-11.21, 0.03, 33.06], [-5.22, 8.58, 32.21], [-5.09, 7.8, 31.26], [-10.77, 3.23, 30.21]], "largest_force_eV_per_A": 0.058}, "notes_on_the_results": {"known_limit": "An outer plane is only partly filled on SiC₂N₄(110) (which keeps N of a plane of N₂). Such a face's bare levels may be far from a real surface's, and so may the line-up where the crystals hardly bond. The comparison with measurements didn't count these among its partly filled polar planes. Where a line on other endings gives only their values, their warnings weren't printed. Such an ending may have a field, charge in its bands, next to no gap or rearranged atoms, as about half of those in a test of junctions did.", "warnings": ["The slab of BaCu₂S₂ carries a field, by which its levels are put 0.65 eV higher at the interface than in its middle. The values are less sure for that.", "The slab of SiC₂N₄ carries a field, by which its levels are put 0.86 eV higher at the interface than in its middle. The values are less sure for that.", "Alone, the slab of SiC₂N₄ has states deep in its gap, as a face that isn't fully reconstructed does. Its bare levels, the dipole and the work may therefore be far from a real surface's.", "The joined cell has next to no gap in r²SCAN, so the offsets depend on how the states there are filled.", "The interface has rearranged, moving an atom of Ba in BaCu₂S₂ by 1.2 Å and an atom of N in SiC₂N₄ by 3.8 Å. The work includes that, and another search could end elsewhere."]}, "run_times": ["structure search with the learned potential PET-MAD and D3 (262 atoms): 901 s on 16 vCPUs (Intel Xeon).", "r²SCAN+rVV10 potentials and edges of a bulk crystal in our DFT code, 2 runs (14 to 20 atoms): 5 to 8 s each on 16 vCPUs (AMD EPYC).", "HSE06 band edges of a bulk crystal in our DFT code (20 atoms): 9 s on 60 vCPUs (AMD EPYC).", "HSE06 band edges of a bulk crystal in our DFT code (14 atoms): 7 s on 16 vCPUs (AMD EPYC).", "r²SCAN+rVV10 relaxation of a slab in our DFT code, 10 runs (112 to 262 atoms): 148 to 4,011 s each on 16 vCPUs (AMD EPYC).", "r²SCAN+rVV10 single point of a slab in our DFT code, 7 runs (112 to 262 atoms): 39 to 531 s each on 16 vCPUs (AMD EPYC)."]}